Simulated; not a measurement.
{"formula": "KZrPS5", "space_group": "C2/m", "property": "effective masses", "method": {"name": "r²SCAN+rVV10 without spin–orbit coupling or phonons, as the bare bands' conductivity masses, averaged over each edge's carriers at 300 K", "program": "The DFT code and BoltzTraP2 26.3.1", "known_error": "We have no test on bands as narrow as its holes', whose masses depend strongly on the functional, and whose real carriers often hop as small polarons, while in our tests the electrons' masses of 12 semiconductors were 8% off HSE06's."}, "notes": ["A carrier's mass is the harmonic mean over directions.", "The distance to the next band is the least at one k-point, among the states within 0.1 eV of the edge.", "Coordinates of k are in the reciprocal axes of the conventional cell.", "The remaining notes are on the crystal's structure and ground state.", "The gap in r²SCAN+rVV10 is typically 20 to 30% too narrow, by our tests."], "structure": {"cell": {"a": 17.872, "b": 7.443, "c": 6.305, "beta": 98.11}, "sites": [["K", "4i", 0.2261, 0, 0.2298], ["Zr", "4g", 0, 0.2282, 0], ["P", "4i", 0.363, 0, 0.7793], ["S", "4i", 0.0633, 0, 0.8139], ["S", "4i", 0.2509, 0, 0.7415], ["S", "4i", 0.4093, 0, 0.1043], ["S", "8j", 0.092, 0.2775, 0.3482]], "relaxed_in": "r²SCAN+rVV10", "starting_structure": "a guess, made by putting other elements into another crystal's structure, and relaxing or resizing it with learned potentials"}, "values": {"electron_mass_mₑ": 1.6, "electron_masses_by_direction_mₑ": {"along b": 0.62, "at 5° from a": 4.5, "at 5° from the normal to the ab plane": 14}, "electron_density_of_states_mass_mₑ": 2.6, "effective_density_of_conduction_states_at_300_K_per_cm3": 1.1e+20, "conduction_bottom_at": "zone-boundary point k = (1, 0, 0)", "distance_to_the_next_conduction_band_eV": 0.42, "hole_mass_mₑ": 3.5, "hole_masses_by_direction_mₑ": {"along b": 1.9, "at 27° from c": 5.2, "at 14° from [101]": 7.4}, "hole_density_of_states_mass_mₑ": 5.2, "effective_density_of_valence_states_at_300_K_per_cm3": 3e+20, "valence_top_at": "near k = (0.06, 0.41, −0.5)", "distance_to_the_next_valence_band_eV": 0.02}, "ground_state": {"method": "r²SCAN+rVV10", "program": "dft", "energy_above_hull_meV_per_atom": 0, "magnetic_order": "none"}, "run_times": {"this_property": ["r²SCAN+rVV10 single point with band energies, 5 runs (16 atoms, 24 k-points): from 7 s (bands at 44 k-points) to 31 s (bands at 320 k-points) on 16 vCPUs, summing to 93 s.", "r²SCAN+rVV10 single point with band energies (16 atoms, 24 k-points, bands at 1 k-point): 9 s on 4 vCPUs (AMD EPYC).", "BoltzTraP2, band interpolation and Boltzmann transport (16 atoms, 6 bands, 552 irreducible k-points): 5 s on 4 vCPUs (AMD EPYC).", "Together these used 26 vCPU-minutes."]}}